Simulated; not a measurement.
{"material": "amorphous Mg₅₇Si₂₉Al₁₄ oxide", "family": "silicate, aluminate and oxynitride glasses", "design": {"Al": 14, "Mg": 57, "Sr": 0, "La": 0, "Y": 0, "Sc": 0, "Ta": 0, "Ti": 0, "nitrogen": 0}, "nominal_atomic_percent": {"Mg": 24.15, "Si": 12.29, "Al": 5.93, "O": 57.63}, "method": "One small cell of this glass, which a learned potential quenched from the melt. r²SCAN in the DFT code relaxed the atoms without spin, in a cell whose volume the potential had set, and HSE06 was run on the result. A gap lies between a cell's highest filled and lowest empty levels at Γ, so tail and defect states count. The formation energy is from the elements' crystals and O₂ and N₂ molecules, with no correction. The quench is many orders of magnitude faster than any real melt's, and the glass has no hydrogen or pores, so a deposited film may be denser or lighter. This composition may crystallise or unmix when it is really melted.", "check_against_measurements": "None of these values has been checked against measurements.", "atoms_in_the_cell": {"Al": 4, "Mg": 19, "O": 45, "Si": 10}, "shows_crystalline_order": false, "formation_energy_ev_per_atom": -2.956, "r2scan_gap_ev": 4.314, "hse06_gap_ev": 5.384, "relaxation": {"converged": true, "steps": 5, "energy_change_ev": -0.055, "largest_force_left_ev_per_angstrom": 0.068}, "structure_from_the_learned_potential": {"cubic_cell_side_angstrom": 9.803, "positions_angstrom": {"Al": [[4.472, 8.632, 6.2], [4.821, 0.311, 2.925], [2.195, 9.284, 3.977], [4.181, 6.166, 7.967]], "Mg": [[6.351, 6.003, 5.694], [5.73, 0.676, 8.523], [9.681, 7.247, 4.592], [3.524, 5.666, 0.693], [5.222, 3.674, 3.29], [4.269, 7.058, 3.584], [5.79, 7.957, 0.563], [1.435, 1.449, 9.751], [9.049, 4.085, 4.463], [2.033, 1.269, 6.813], [8.361, 2.272, 2.272], [6.478, 4.767, 9.663], [7.756, 8.821, 6.721], [1.205, 7.291, 1.608], [8.652, 6.575, 0.191], [2.244, 2.314, 2.553], [7.357, 8.998, 3.502], [8.479, 2.079, 8.2], [3.894, 4.072, 5.819]], "O": [[2.45, 3.211, 6.897], [9.713, 1.59, 6.755], [2.536, 7.669, 0.204], [5.59, 2.446, 9.296], [9.068, 7.3, 6.565], [2.777, 6.089, 2.457], [0.898, 3.32, 9.031], [5.41, 8.499, 2.482], [4.557, 9.291, 9.486], [3.586, 8.525, 4.722], [2.979, 3.7, 3.662], [6.068, 7.938, 6.158], [5.071, 6.344, 9.446], [0.315, 5.432, 0.825], [7.719, 4.247, 2.974], [8.055, 4.978, 5.887], [0.517, 5.084, 7.232], [3.235, 5.813, 4.998], [7.251, 9.111, 9.283], [4.482, 0.602, 6.587], [4.871, 4.201, 1.268], [3.067, 0.566, 2.918], [5.74, 5.679, 3.693], [9.43, 8.214, 0.727], [1.081, 8.149, 3.366], [9.102, 2.158, 4.18], [5.313, 2.834, 5.186], [5.934, 0.48, 4.373], [7.96, 5.717, 8.426], [2.207, 0.17, 8.461], [6.908, 1.178, 6.902], [0.497, 2.805, 1.701], [7.978, 0.319, 1.926], [1.378, 0.616, 5.044], [8.262, 3.467, 0.178], [7.96, 7.005, 3.635], [9.345, 0.9, 9.529], [2.798, 5.182, 8.622], [7.063, 6.23, 1.286], [3.075, 2.302, 0.716], [8.661, 9.473, 5.036], [5.059, 5.216, 6.868], [5.302, 1.872, 2.149], [3.553, 7.839, 7.547], [0.724, 5.32, 4.109]], "Si": [[9.566, 1.016, 5.233], [0.001, 3.876, 0.557], [5.726, 1.373, 5.74], [1.704, 4.231, 7.897], [4.661, 2.629, 0.797], [8.842, 5.772, 7.074], [2.318, 5.222, 3.808], [3.135, 8.727, 8.965], [7.177, 5.801, 2.852], [8.52, 9.535, 0.486]]}}, "structure_relaxed_by_dft": {"cubic_cell_side_angstrom": 9.803, "positions_angstrom": {"Al": [[4.465, 8.631, 6.191], [4.824, 0.321, 2.92], [2.205, 9.285, 3.988], [4.182, 6.175, 7.964]], "Mg": [[6.342, 5.97, 5.702], [5.721, 0.66, 8.535], [9.69, 7.243, 4.583], [3.491, 5.675, 0.687], [5.167, 3.672, 3.275], [4.311, 7.059, 3.57], [5.788, 7.976, 0.554], [1.425, 1.459, 9.737], [9.078, 4.092, 4.484], [2.055, 1.272, 6.823], [8.379, 2.267, 2.306], [6.44, 4.803, 9.649], [7.751, 8.804, 6.682], [1.206, 7.31, 1.62], [8.659, 6.562, 0.202], [2.244, 2.319, 2.539], [7.365, 8.989, 3.497], [8.477, 2.085, 8.212], [3.903, 4.072, 5.858]], "O": [[2.442, 3.217, 6.895], [9.702, 1.606, 6.763], [2.521, 7.676, 0.21], [5.58, 2.432, 9.285], [9.064, 7.3, 6.529], [2.796, 6.104, 2.471], [0.899, 3.321, 9.018], [5.433, 8.511, 2.476], [4.53, 9.309, 9.511], [3.604, 8.517, 4.704], [2.986, 3.702, 3.644], [6.056, 7.916, 6.152], [5.047, 6.369, 9.454], [0.309, 5.411, 0.832], [7.774, 4.244, 2.971], [8.058, 4.964, 5.904], [0.515, 5.098, 7.22], [3.273, 5.8, 4.999], [7.232, 9.118, 9.318], [4.46, 0.601, 6.578], [4.851, 4.195, 1.246], [3.063, 0.564, 2.913], [5.756, 5.643, 3.694], [9.411, 8.212, 0.752], [1.074, 8.173, 3.368], [9.161, 2.166, 4.184], [5.298, 2.834, 5.193], [5.938, 0.475, 4.372], [7.949, 5.773, 8.413], [2.19, 0.168, 8.461], [6.891, 1.153, 6.898], [0.486, 2.771, 1.665], [7.992, 0.334, 1.942], [1.389, 0.604, 5.076], [8.254, 3.469, 0.138], [7.968, 6.992, 3.637], [9.337, 0.887, 9.526], [2.797, 5.194, 8.605], [7.064, 6.211, 1.293], [3.073, 2.282, 0.707], [8.658, 9.493, 5.034], [5.083, 5.186, 6.917], [5.282, 1.884, 2.147], [3.568, 7.847, 7.556], [0.753, 5.322, 4.109]], "Si": [[9.578, 1.018, 5.248], [9.791, 3.863, 0.541], [5.711, 1.369, 5.735], [1.697, 4.241, 7.895], [4.655, 2.626, 0.781], [8.84, 5.788, 7.069], [2.344, 5.225, 3.815], [3.122, 8.733, 8.968], [7.196, 5.782, 2.858], [8.511, 9.536, 0.501]]}}, "run_times": ["a learned potential's quench at 7 K/ps in LAMMPS, 4 melts to a run, 4 runs (399 to 401 atoms): 4,291 to 7,283 s each on 4 vCPUs (AMD EPYC).", "a learned potential's quench of 6 small cells in LAMMPS (78 atoms): 343 s on 4 vCPUs (AMD EPYC).", "r²SCAN relaxation, 6 runs (78 to 80 atoms): 10 to 43 s each on 16 vCPUs (AMD EPYC).", "r²SCAN single point, 6 runs (78 to 80 atoms): 7 to 17 s each on 16 vCPUs (AMD EPYC).", "HSE06 single point, 6 runs (78 to 80 atoms): 17 to 48 s each on 16 vCPUs (AMD EPYC, Intel Xeon)."]}